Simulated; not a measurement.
{"formula": "Sc3Rh2In4", "space_group": "P-6", "property": "Bader charges", "method": {"name": "r²SCAN, with Bader's analysis of the density", "program": "our DFT code", "known_error": "In our tests on over 100 crystals, our DFT code's and VASP's mean charges of an element differed by 0.01 e in the median, and by about 0.3 e at most, in perchlorates, where our DFT code's match a calculation with all the electrons."}, "notes": ["Sites are numbered by element in the order of the structure's list, and are given only where an element's atoms differ by 0.05 e or more.", "A Bader charge is not an oxidation state: in a salt it's usually smaller, and in an alloy it also counts how the atoms share the space.", "Our own script averages the atoms' charges, and gives any maximum of the density on a bond between two like atoms of a non-metal or metalloid to those atoms.", "Electrons between the atoms, as in an electride, count as an atom's unless the density has a maximum there."], "values": {"mean_charges_e": {"Sc": 1.52, "Rh": -1.52, "In": -0.38}, "charges_of_unlike_sites_e": {"Rh1": -1.2, "Rh2": -1.84, "In1": -0.98, "In2": -0.18}, "mean_basin_volumes_Å3": {"Sc": 12.0, "Rh": 23.7, "In": 24.1}}, "structure": {"cell": {"a": 7.804, "c": 3.411}, "sites": [["Sc", "3j", 0.0409, 0.4089, 0], ["Rh", "1a", 0, 0, 0], ["Rh", "1d", "1/3", "2/3", 0.5], ["In", "1f", "2/3", "1/3", 0.5], ["In", "3k", 0.2718, 0.2685, 0.5]], "relaxed_in": "r²SCAN", "starting_structure": "a guess, made by putting other elements into another crystal's structure, and relaxing or resizing it with learned potentials"}, "ground_state": {"method": "r²SCAN", "program": "our DFT code", "energy_above_hull_meV_per_atom": 0, "magnetic_order": "none"}, "run_times": {"this_property": ["Our DFT code, r²SCAN single point with Bader charges (9 atoms, 735 k-points): 43 s on 4 vCPUs (AMD EPYC)."]}}